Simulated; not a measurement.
{"reaction": "SiHCl3 + CH3SH → SiHCl2SCH3 + HCl", "what": "Protolysis in the gas: the CH3S of CH3SH takes the place of Cl on Si, and that leaves with its H.", "about": "One reaction of two uncharged molecules in the gas. The first is a precursor for atomic layer or chemical vapour deposition, a fragment of one or the product of its earlier exchanges, and the other a co-reactant, etchant, by-product or radical that it may meet. Such reactions run where doses overlap, and are only analogues of those on a surface. The reaction was listed by rule, so the same pair may react faster in another way, and its molecules may never have been made. Each is taken as a monomer, though some, such as BH3 and many of Al's, dimerise. Formulas show which atoms are joined, and no multiple bonds.", "method": {"program": "PySCF 2.15.1, in Gaussian basis sets with density fitting. Elements beyond Kr have scalar-relativistic core potentials, and lighter ones no relativity.", "search": "The learned potential OrbMol-v2 searched each molecule's shapes, conformers and spins. It sought the path from random guesses with the bonds half made, and by drawing the free molecules together, and followed each saddle down on both sides. Isomers of one complex are taken to interconvert freely.", "structures": "The lowest few forms of each molecule and the lowest path's saddles were relaxed in ωB97X-D3(BJ), in def2-TZVP with def2-SVP on C and H. So were that path's intermediates, and the reactants' complex and the deepest one where the potential binds them by over 34 kJ/mol, in one whole spin. That functional also gave the harmonic vibrations (by finite differences), the dipoles, the Mayer bond orders and the Hirshfeld charges, whose free atoms are spherical, spin-restricted Hartree–Fock ones.", "energies": "Single points on those structures in def2-TZVPD, with no counterpoise correction. ωB97M-V is the main method, and each molecule has the spin that is lowest in it. Open shells are unrestricted, and so is a singlet saddle, pair's complex or molecule with a partly filled d shell, where ωB97X-D3(BJ) finds that lower. Those states were tested for stability only in that functional, from which the others start. The d⁰ molecules of Cr, Ru and Os were tested too, unless a doubt says otherwise, but are taken as open shells only where all four functionals prefer that by 8 kJ/mol or more, since exact exchange favours it. Other singlet molecules are restricted and untested. r²SCAN has no exact exchange, and usually puts barriers too low. Spin–orbit coupling is left out, but for the levels of free O, OH and halogen atoms, which are from separate first-order PBE0 runs in our DFT code.", "CCSD(T)": "On restricted Hartree–Fock orbitals with a frozen core, in def2-TZVPP, plus MP2's change on going to def2-QZVPP. It isn't extrapolated to a complete basis. Transition metals' outer s and p shells, and the d shells of Ga to Br and In to I, are correlated in these valence bases with no counterpoise correction, which overbinds their saddles and complexes (by up to 26 kJ/mol, or 39%, in a few tests in MP2).", "thermal_terms": "Ideal gases at 1 bar, of rigid rotors with unscaled harmonic vibrations, each in one conformer. The entropy of modes under about 100 cm⁻¹ is damped by Grimme's formula. All the methods share these terms.", "rates": "Transition-state theory from the free reactants over each saddle, with Eckart's tunnelling. That is in series with their meeting, as hard spheres 5 Å across, and with the products' parting, by detailed balance with such a meeting (or for a single product, with its falling apart at kT/h). They're forward rates, in the limit of high pressure, with any complex in a steady state. An error of 10 kJ/mol changes one eightfold at 300 °C. The shared entropies' error can be tenfold too, and isn't in the spread."}, "known_errors": ["Against measurements on small molecules, ωB97M-V missed three of our five marks. Its reaction enthalpies are off by 7 kJ/mol on average (8%) in 27 cases with no transition metal, which passed, and by 20 (24%) in 14 with one, which missed. Its 16 rates of abstraction are off threefold on average, which passed. Its 12 other rates are off twentyfold, and their changes between like cases by 106%, which missed. The worst are its only two of transition metals: Ti(NMe2)4 with NH3 is ten million times too slow, for no known reason, and Fe(CO)4 with H2, which changes spin, 20,000 times too fast. Its 20 activation energies are off by 7 kJ/mol (42%), which missed. In that order CCSD(T), which lacks that Ti case, is off by 6%, 16%, elevenfold, eightfold and 21%. Four more cases have no calculated rate. Nearly all the rates are of silanes and germanes, and none is of Mo, W, Ru, Rh or Ir, nor of an exchange between centres, a silylation, an addition to an oxo or a transfer of O.", "In 47 random cases with a rate, most of them small, a separate search from other random starts gave one over ten times higher in 1 (2%), by 300,000 times, and over ten times lower in 2.", "DFT refines only the potential's lowest saddle for a stage, unless that fails. "], "molecules": {"SiHCl3": {"spin": "singlet", "reacting_bonds": ["Si–Cl 2.03 Å, order 1.22"], "charges_e": ["Si +0.35"], "dipole_D": 0.83, "symmetry_number": 3}, "CH3SH": {"spin": "singlet", "reacting_bonds": ["H–S 1.34 Å, order 0.98"], "dipole_D": 1.59, "symmetry_number": 1}, "SiHCl2SCH3": {"spin": "singlet", "reacting_bonds": ["Si–S 2.09 Å, order 1.24"], "charges_e": ["Si +0.31"], "dipole_D": 1.24, "symmetry_number": 1}, "HCl": {"spin": "singlet", "reacting_bonds": ["H–Cl 1.28 Å, order 0.99"], "dipole_D": 1.26, "symmetry_number": 1}}, "reaction_enthalpy_at_298_K_kJ_mol": {"ωB97M-V": 29.6, "PW6B95-D3(BJ)": 27.9, "PBE0-D3(BJ)": 24.6, "r²SCAN-D4": 28.3, "CCSD(T)": 27.9, "range": "5.0 kJ/mol, 18% of their mean size", "signs": "agree"}, "of_which_zero_point_kJ_mol": -3.9, "reaction_entropy_at_298_K_J_mol_K": -14.1, "ωB97M-V_reaction_free_energy_at_1_bar_kJ_mol": {"100 °C": 35.2, "200 °C": 37.0, "300 °C": 38.7, "400 °C": 40.4}, "paths": [{"whole_spin": "singlet", "tries": 192, "path": "The lowest found. A lower one may exist.", "stages": [{"saddle_between": "the reactants' complex and the products' complex, by descents in DFT", "imaginary_mode_cm-1": "504i", "enthalpy_over_the_free_reactants_at_298_K_kJ_mol": {"ωB97M-V": 113.7, "PW6B95-D3(BJ)": 105.5, "PBE0-D3(BJ)": 91.8, "r²SCAN-D4": 93.5, "CCSD(T)": 121.3, "range": "29.5 kJ/mol, 28% of their mean size", "signs": "agree"}, "of_which_zero_point_kJ_mol": -1.7, "entropy_at_298_K_J_mol_K": -161.4, "parting": ["Si–Cl 2.61 Å, order 0.50", "H–S 1.46 Å, order 0.68"], "forming": ["Si–S 2.23 Å, order 0.87", "H–Cl 1.77 Å, order 0.29"], "charge_on_the_first_reactants_atoms_e": -0.33, "structure_Å": "Cl 0.00 0.00 0.00; Si -1.30 1.90 -1.22; H -1.78 0.72 -1.93; Cl 0.47 2.79 -1.65; Cl -2.69 3.30 -1.93; C -3.32 1.21 0.93; H -3.09 0.20 0.57; H -4.06 1.70 0.29; H -3.68 1.17 1.97; S -1.81 2.21 0.92; H -0.86 1.12 1.07"}]}], "rates": {"°C": [100, 200, 300, 400], "log10_rate_constant_cm3_per_molecule_and_s": {"ωB97M-V": [-30.8, -27.3, -25.0, -23.3], "PW6B95-D3(BJ)": [-29.6, -26.4, -24.2, -22.7], "PBE0-D3(BJ)": [-27.7, -24.9, -23.0, -21.6], "r²SCAN-D4": [-27.9, -25.0, -23.1, -21.8], "CCSD(T)": [-31.8, -28.1, -25.7, -23.9], "range": [4.1, 3.2, 2.7, 2.3]}, "ωB97M-V_log10_chance_per_collision": [-21.3, -17.9, -15.6, -14.0], "ωB97M-V_limited_at_300_°C_by": "a saddle", "ωB97M-V_tunnelling_factor_at_the_highest_saddle": [1.2, 1.1, 1.1, 1.1]}, "run_times": ["search over shapes, conformers and spins, with the learned potential OrbMol-v2, 4 runs (2 to 9 atoms): 10 to 18 s each on 4 vCPUs (AMD EPYC, Intel Xeon).", "ωB97X-D3(BJ) relaxations and vibrations, and single points in four functionals, in PySCF, 2 runs (5 to 9 atoms): 83 to 194 s each on 8 vCPUs (AMD EPYC, Intel Xeon).", "ωB97X-D3(BJ) relaxations and vibrations, and single points in four functionals, in PySCF, 2 runs (2 to 6 atoms): 8 to 39 s each on 4 vCPUs (AMD EPYC).", "search for a reaction's path, with the learned potential OrbMol-v2, 2 runs (11 atoms): 231 to 474 s each on 16 vCPUs (AMD EPYC).", "ωB97X-D3(BJ) saddle search and vibrations, and single points in four functionals, in PySCF (11 atoms): 1,802 s on 8 vCPUs (Intel Xeon).", "CCSD(T) in a triple-zeta basis, and MP2 in that and a quadruple-zeta one, in PySCF (11 atoms): 583 s on 16 vCPUs (AMD EPYC).", "CCSD(T) in a triple-zeta basis, and MP2 in that and a quadruple-zeta one, in PySCF, 3 runs (2 to 6 atoms): 4 to 143 s each on 4 vCPUs (AMD EPYC).", "CCSD(T) in a triple-zeta basis, and MP2 in that and a quadruple-zeta one, in PySCF (9 atoms): 227 s on 8 vCPUs (AMD EPYC)."]}